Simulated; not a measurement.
{"material": "P-6m2 MoP(10-10) on R3m BaTiO₃(11-20)", "family": "metals on semiconductors and insulators", "design": {"substrate": "BaTiO3 R3m", "film": "MoP", "fit": 1}, "method": "One abrupt interface between two stoichiometric slabs in vacuum, at 0 K, with the film strained to the substrate. Indices are on the axes of each space group's standard setting. Each crystal was relaxed beforehand in r²SCAN+rVV10 in VASP. The learned potential PET-MAD ranked its faces and endings, and with D3 chose the arrangement, and but for magnetic metals and some other magnets set the film's thinning and inner displacements and each slab's far face, which DFT holds as they are. r²SCAN+rVV10 in our DFT code (PAW, 480 eV, dipole correction) relaxed up to 6 Å on each side of the interface, and the same atoms of each slab alone, for up to three pairs of endings. The values are those of the pair with the highest work of separation less the cost of its two cuts, which is the potential's less what the bare slabs gain in DFT. Band edges are those of the unstrained bulk crystals in HSE06, plus any spin–orbit shift from r²SCAN in VASP, lined up by the atoms' potentials in each slab's middle, and followed to the interface along any field there.", "check_against_measurements": {"summary": "The barriers were compared with published measurements on 249 pairs, whatever face was measured and with a pair's two barriers related by its measured gap, and were 0.45 eV off for electrons and 0.53 for holes (root mean square), with the largest misses on wide gaps. Their differences between two substrates under one metal beat predicting none, though for electrons only narrowly without the gaps of over 5 eV, but those between two metals on one substrate didn't: they were 0.44 eV off against 0.38, though 70% of those measured at 0.2 eV or more had the right sign. The works were compared with those of 62 pairs, mostly from liquid drops on ceramics or glass and then raised by 28% (the median by which the solid metals' calculated surface energies exceed their liquids' measured surface tensions), and were 0.76 J/m² too high on average, most of all on nitrides, SiC and diamond, and their differences were worse than predicting none (1.04 against 0.54 J/m²). The dipole is unchecked. Where two metals' barriers were calculated to differ by 0.65 eV or more, the measured difference was typically a third of that, so a ranking of metals is the calculation's, and may not hold in real contacts. The 25 electron barriers that were calculated at 0.6 eV or less, with 1.5 eV or more for holes, were 0.5 eV too low on average. About a fifth of the library was added after this comparison: most of its magnets, ordered alloys and semimetals, every crystal of over 24 atoms, and those with Pr, Nd or a noble gas. Eleven electron barriers with those metals, seven of them Cr's, were then 0.77 eV off, or 0.43 without Cr on BN, which was 2.2 eV too low. Three more were stopped unfinished.", "properties": {"electron barrier": {"bar": "missed, with an error in a change of substrate of 0.63 eV, against a bar of 0.40 and 1.31 for predicting no change", "least_change_taken_as_resolved": "0.65 eV"}, "hole barrier": {"bar": "missed, with an error in a change of substrate of 0.80 eV, against a bar of 0.40 and 1.71 for predicting no change", "least_change_taken_as_resolved": "0.8 eV"}}, "failed": {"a barrier's change between two metals on one substrate": "an error of 0.44 eV, against a bar of 0.40 and 0.38 for predicting no change", "work of separation": "an error in a change of 1.04 J/m², against a bar of 0.45 and 0.54 for predicting no change"}}, "known_limit": "Against measurements of liquid metals on crystals with a gap, this method's works of separation did worse than predicting no change. They are those of ideal, clean faces, and can be many times the measured ones, above all on diamond, SiC and nitrides.", "warnings": ["Nothing tests how far the two crystals would react in time, or whether this interface could be grown. Other faces, endings or oxygen contents can give very different values."], "caution": "Some of these results are doubtful; see the notes after them.", "substrate": {"formula": "BaTiO3", "space_group": "R3m", "lattice_lengths_A": [5.654, 5.654, 6.944], "face": "(11-20)", "cells_in_the_ending": 1, "outer_planes_before_relaxing": "O, BaTiO at 1.4 Å, O₂ at 2.8 Å (the cut goes through a plane of O₂, and leaves it partly filled, with O)", "on_the_relaxed_bare_face": "each element's outermost atom lies at a depth of 0.0 Å for O, 1.0 Å for Ba and 1.2 Å for Ti", "hse06_gap_eV": 3.67, "r2scan_rvv10_gap_without_spin_orbit_coupling_eV": 2.6, "spin_orbit_coupling_included": true, "bare_ionisation_energy_eV": 7.01, "bare_electron_affinity_eV": 3.35}, "film": {"formula": "MoP", "space_group": "P-6m2", "lattice_lengths_A": [3.229, 3.229, 3.18], "face": "(10-10)", "cells_in_the_ending": 1, "outer_planes_before_relaxing": "P, Mo at 0.9 Å, P at 2.8 Å", "on_the_relaxed_bare_face": "each element's outermost atom lies at a depth of 0.0 Å for P and 1.1 Å for Mo", "note": "The lattice lengths are the unstrained crystal's, and the bare levels the strained film's.", "bare_work_function_eV": 5.4}, "fit": "9 cells of MoP(10-10) on 4 of BaTiO₃(11-20), with [1-210] along [1-100], in 90.7 Å² and 230 atoms; the film is strained by +1.1% and −2.9% in the plane and +1.0% along its normal", "values": {"electron_barrier_eV": 0.21, "hole_barrier_eV": 3.45, "work_of_separation_J_per_m2": 0.92, "shortest_distance_across_A": 1.62, "interface_dipole_eV": 1.84}, "standard_errors": {"electron_barrier_eV": 0.2, "hole_barrier_eV": 0.2, "interface_dipole_eV": 0.2}, "definitions": {"electron_barrier_eV": "The substrate's conduction edge less the Fermi level.", "hole_barrier_eV": "The Fermi level less the substrate's valence edge.", "work_of_separation_J_per_m2": "The energy to part the interface into two relaxed slabs, with the film still strained.", "shortest_distance_across_A": "The shortest distance between an atom of the substrate and one of the film.", "interface_dipole_eV": "How far joining raises the film's levels against the substrate's, from where a common vacuum level puts them.", "standard_errors": "Rough allowances for tied endings, a field in a slab, charge in r²SCAN's bands or a semimetal's gap on the k-mesh. They aren't statistical, and leave out the method's own error."}, "search": ["the learned potential PET-MAD, with D3's dispersion, relaxed 32 placings, and has a work of separation of 1.36 J/m² for this one", "BaTiO₃ ends, before relaxing and in one cell of its face, in O, BaTiO at 1.4 Å, O₂ at 2.8 Å (the cut goes through a plane of O₂, and leaves it partly filled, with O)", "MoP ends, before relaxing and in one cell of its face, in P, Mo at 0.9 Å, P at 2.8 Å"], "other_endings": [], "bonding": "shortest distance across 1.62 Å (P–O, the film's atom first); contacts within 1.17 times their covalent radii and 0.7 Å of both atoms' shortest: P–O 4.4 per nm² at 1.62–1.65 Å, P–Ba 5.5 per nm² at 3.07–3.50 Å", "structure": {"cell_A": [[-7.988, 5.664, 0.0], [-8.018, -5.664, 0.0], [0.0, 0.0, 48.0]], "symbols": "O Ba Ti O O O Ba Ti O O O Ba Ti O O O Ba Ti O O O Ba Ti O O O Ba Ti O O O Ba Ti O O O Ba Ti O O O Ba Ti O O O Ba Ti O O O Ba Ti O O O Ba Ti O O O Ba Ti O O O Ba Ti O O O Ba Ti O O O Ba Ti O O O Ba Ti O O O Ba Ti O O O Ba Ti O O O Ba Ti O O O Ba Ti O O O Ba Ti O O O Ba Ti O O O Ba Ti O O O Ba Ti O O O Ba Ti O O O Ba Ti O O O Ba Ti O O Mo P Mo P Mo P Mo P Mo P Mo P Mo P Mo P Mo P Mo P Mo P Mo P Mo P Mo P Mo P Mo P Mo P Mo P Mo P Mo P Mo P Mo P Mo P Mo P Mo P Mo P Mo P Mo P Mo P Mo P Mo P Mo P Mo P Mo P Mo P Mo P Mo P Mo P Mo P Mo P Mo P Mo P Mo P Mo P Mo P", "substrate_atoms": 140, "positions_from_the_learned_potential_A": [[-2.04, -1.43, 7.36], [-8.01, 5.64, 8.39], [-10.0, 3.03, 8.61], [-8.04, 2.67, 8.53], [-10.03, 4.16, 10.03], [-10.05, 1.24, 9.87], [-8.0, 2.82, 11.39], [-9.95, 0.08, 11.33], [-0.08, -0.05, 11.34], [-10.04, 1.34, 12.75], [-10.04, 4.17, 12.79], [-7.99, 5.66, 14.18], [-9.96, 2.89, 14.18], [-8.06, 2.77, 14.18], [-10.04, 4.17, 15.58], [-10.04, 1.34, 15.62], [-8.0, 2.83, 17.01], [-9.97, 0.05, 17.01], [-8.06, 5.6, 17.01], [-10.04, 1.34, 18.41], [-10.04, 4.17, 18.44], [-7.99, 5.66, 19.84], [-9.96, 2.89, 19.84], [-8.06, 2.77, 19.84], [-10.03, 4.2, 21.28], [-10.03, 1.35, 21.35], [-7.99, 2.78, 22.64], [-9.95, -0.0, 22.67], [-0.09, -0.05, 22.71], [-10.02, 1.28, 24.21], [-10.04, 4.16, 24.09], [-7.99, 5.54, 25.61], [-9.96, 2.85, 25.32], [-8.1, 2.73, 25.45], [-10.04, 4.03, 26.87], [-6.03, 4.23, 7.36], [-12.02, -0.02, 8.39], [-6.0, 3.03, 8.61], [-4.04, 2.67, 8.53], [-6.03, 4.16, 10.03], [-6.05, 1.24, 9.87], [-4.0, 2.82, 11.39], [-5.95, 0.08, 11.33], [-12.08, -0.05, 11.34], [-6.04, 1.34, 12.75], [-6.03, 4.17, 12.79], [-12.01, -0.0, 14.18], [-5.96, 2.89, 14.18], [-4.06, 2.77, 14.18], [-6.03, 4.17, 15.58], [-6.04, 1.34, 15.62], [-4.0, 2.83, 17.01], [-5.96, 0.05, 17.01], [-12.07, -0.06, 17.01], [-6.04, 1.34, 18.41], [-6.03, 4.17, 18.44], [-12.01, -0.0, 19.84], [-5.96, 2.89, 19.84], [-4.06, 2.77, 19.84], [-6.02, 4.19, 21.28], [-6.04, 1.35, 21.34], [-4.01, 2.8, 22.64], [-5.97, 0.04, 22.68], [-12.07, -0.07, 22.74], [-6.12, 1.27, 24.19], [-6.1, 4.16, 24.09], [-11.89, -0.1, 25.68], [-5.99, 2.89, 25.4], [-4.24, 2.66, 25.32], [-13.87, -1.3, 26.83], [-10.04, -1.43, 7.36], [-8.02, -0.02, 8.39], [-10.02, -2.63, 8.61], [-8.06, -3.0, 8.53], [-10.05, -1.51, 10.03], [-2.04, 1.24, 9.87], [-8.01, -2.84, 11.39], [-1.94, 0.08, 11.33], [-8.08, -0.05, 11.34], [-2.04, 1.34, 12.75], [-10.05, -1.49, 12.79], [-8.01, -0.0, 14.18], [-9.97, -2.78, 14.18], [-8.08, -2.89, 14.18], [-10.05, -1.49, 15.58], [-2.04, 1.34, 15.62], [-8.01, -2.84, 17.01], [-1.96, 0.05, 17.01], [-8.07, -0.06, 17.01], [-2.04, 1.34, 18.41], [-10.05, -1.49, 18.44], [-8.01, -0.0, 19.84], [-9.97, -2.78, 19.84], [-8.08, -2.89, 19.84], [-10.04, -1.48, 21.3], [-2.04, 1.35, 21.33], [-8.0, -2.87, 22.6], [-1.96, -0.02, 22.6], [-8.08, -0.09, 22.72], [-2.09, 1.24, 24.19], [-10.06, -1.46, 24.22], [-7.91, -0.07, 25.65], [-9.9, -2.95, 25.29], [-8.1, -3.02, 25.37], [-10.48, -2.94, 27.03], [-6.04, -1.43, 7.36], [-4.02, -0.02, 8.39], [-6.01, -2.63, 8.61], [-12.05, 2.67, 8.53], [-6.05, -1.51, 10.03], [-14.05, 1.24, 9.87], [-12.0, 2.82, 11.39], [-13.95, 0.08, 11.33], [-4.08, -0.05, 11.34], [-14.04, 1.34, 12.75], [-6.05, -1.49, 12.79], [-4.0, -0.0, 14.18], [-5.97, -2.78, 14.18], [-12.07, 2.77, 14.18], [-6.05, -1.49, 15.58], [-14.04, 1.34, 15.62], [-12.0, 2.83, 17.01], [-13.97, 0.05, 17.01], [-4.07, -0.06, 17.01], [-14.04, 1.34, 18.41], [-6.05, -1.49, 18.44], [-4.0, -0.0, 19.84], [-5.97, -2.78, 19.84], [-12.07, 2.77, 19.84], [-6.05, -1.49, 21.28], [-14.03, 1.34, 21.35], [-12.0, 2.78, 22.61], [-13.95, -0.02, 22.66], [-4.09, -0.07, 22.71], [-14.03, 1.23, 24.23], [-6.04, -1.5, 24.14], [-3.99, -0.09, 25.59], [-5.92, -2.88, 25.3], [-12.05, 2.7, 25.4], [-6.25, -2.08, 26.96], [-5.07, 2.41, 40.64], [-4.63, 0.21, 39.91], [-3.74, 1.47, 38.0], [-3.3, -0.73, 37.06], [-5.08, 2.42, 35.18], [-4.64, 0.21, 34.24], [-3.74, 1.48, 32.37], [-3.3, -0.73, 31.46], [-2.41, 0.52, 29.63], [-4.66, 0.21, 28.59], [-7.73, 4.3, 40.64], [-7.29, 2.1, 39.91], [-6.4, 3.36, 38.0], [-5.97, 1.15, 37.06], [-7.74, 4.3, 35.18], [-7.3, 2.1, 34.24], [-6.41, 3.36, 32.37], [-5.97, 1.16, 31.44], [-5.06, 2.4, 29.6], [-7.27, 2.07, 28.47], [-2.41, 0.52, 40.64], [-9.96, 3.99, 39.91], [-1.08, -0.42, 38.0], [-8.63, 3.04, 37.06], [-2.41, 0.53, 35.18], [-9.96, 3.99, 34.24], [-1.08, -0.42, 32.37], [-8.64, 3.04, 31.42], [-7.78, 4.3, 29.59], [-9.98, 3.99, 28.53], [-9.52, 1.78, 40.64], [-9.08, -0.42, 39.91], [-8.19, 0.84, 38.0], [-7.75, -1.36, 37.06], [-9.52, 1.79, 35.18], [-9.08, -0.42, 34.24], [-8.2, 0.85, 32.37], [-7.75, -1.35, 31.46], [-6.88, -0.08, 29.63], [-9.15, -0.43, 28.54], [-4.19, -1.99, 40.64], [-11.74, 1.47, 39.91], [-10.85, 2.73, 38.0], [-10.41, 0.53, 37.06], [-4.2, -1.99, 35.18], [-11.75, 1.47, 34.24], [-10.85, 2.72, 32.37], [-10.43, 0.52, 31.41], [-9.52, 1.79, 29.58], [-11.73, 1.51, 28.49], [-6.85, -0.11, 40.64], [-6.42, -2.31, 39.91], [-5.53, -1.05, 38.0], [-5.09, -3.25, 37.06], [-6.86, -0.1, 35.18], [-6.42, -2.31, 34.24], [-5.53, -1.05, 32.38], [-5.09, -3.26, 31.42], [-4.17, -1.99, 29.63], [-6.37, -2.26, 28.59], [-11.3, -0.73, 40.64], [-10.86, -2.94, 39.91], [-9.97, -1.68, 38.0], [-9.54, -3.88, 37.06], [-11.31, -0.73, 35.18], [-10.87, -2.93, 34.24], [-9.98, -1.67, 32.37], [-9.53, -3.87, 31.45], [-8.6, -2.61, 29.64], [-10.8, -2.92, 28.62], [-13.96, 1.15, 40.64], [-13.53, -1.05, 39.91], [-12.64, 0.21, 38.0], [-12.2, -1.99, 37.06], [-13.97, 1.16, 35.18], [-13.53, -1.05, 34.24], [-12.64, 0.21, 32.36], [-12.21, -1.98, 31.42], [-11.37, -0.71, 29.56], [-13.64, -1.14, 28.48], [-8.64, -2.62, 40.64], [-8.2, -4.83, 39.91], [-7.31, -3.57, 38.0], [-14.86, -0.1, 37.06], [-8.65, -2.62, 35.18], [-8.21, -4.82, 34.24], [-7.31, -3.57, 32.37], [-14.86, -0.11, 31.41], [-13.96, 1.14, 29.57], [-8.21, -4.8, 28.56]], "relaxed_positions_A": [[-2.04, -1.43, 7.36], [-8.01, 5.64, 8.39], [-10.0, 3.03, 8.61], [-8.04, 2.67, 8.53], [-10.03, 4.16, 10.03], [-10.05, 1.24, 9.87], [-8.0, 2.82, 11.39], [-9.95, 0.08, 11.33], [-0.08, -0.05, 11.34], [-10.04, 1.34, 12.75], [-10.04, 4.17, 12.79], [-7.99, 5.66, 14.18], [-9.96, 2.89, 14.18], [-8.06, 2.77, 14.18], [-10.04, 4.17, 15.58], [-10.04, 1.34, 15.62], [-8.0, 2.83, 17.01], [-9.97, 0.05, 17.01], [-8.06, 5.6, 17.01], [-10.04, 1.34, 18.41], [-10.04, 4.17, 18.44], [-7.99, 5.66, 19.84], [-9.96, 2.89, 19.84], [-8.06, 2.77, 19.84], [-10.02, 4.21, 21.27], [-10.03, 1.36, 21.35], [-8.0, 2.79, 22.64], [-10.0, -0.01, 22.65], [-0.05, -0.04, 22.69], [-10.01, 1.31, 24.23], [-10.03, 4.2, 24.12], [-8.01, 5.56, 25.57], [-9.94, 2.85, 25.33], [-8.07, 2.76, 25.46], [-10.03, 3.92, 26.95], [-6.03, 4.23, 7.36], [-12.02, -0.02, 8.39], [-6.0, 3.03, 8.61], [-4.04, 2.67, 8.53], [-6.03, 4.16, 10.03], [-6.05, 1.24, 9.87], [-4.0, 2.82, 11.39], [-5.95, 0.08, 11.33], [-12.08, -0.05, 11.34], [-6.04, 1.34, 12.75], [-6.03, 4.17, 12.79], [-12.01, -0.0, 14.18], [-5.96, 2.89, 14.18], [-4.06, 2.77, 14.18], [-6.03, 4.17, 15.58], [-6.04, 1.34, 15.62], [-4.0, 2.83, 17.01], [-5.96, 0.05, 17.01], [-12.07, -0.06, 17.01], [-6.04, 1.34, 18.41], [-6.03, 4.17, 18.44], [-12.01, -0.0, 19.84], [-5.96, 2.89, 19.84], [-4.06, 2.77, 19.84], [-6.02, 4.22, 21.27], [-6.03, 1.38, 21.35], [-4.01, 2.81, 22.63], [-6.0, 0.01, 22.64], [-12.04, -0.05, 22.72], [-6.04, 1.31, 24.26], [-6.08, 4.19, 24.09], [-11.98, -0.05, 25.55], [-5.95, 2.89, 25.37], [-4.12, 2.8, 25.34], [-13.86, -1.42, 26.87], [-10.04, -1.43, 7.36], [-8.02, -0.02, 8.39], [-10.02, -2.63, 8.61], [-8.06, -3.0, 8.53], [-10.05, -1.51, 10.03], [-2.04, 1.24, 9.87], [-8.01, -2.84, 11.39], [-1.94, 0.08, 11.33], [-8.08, -0.05, 11.34], [-2.04, 1.34, 12.75], [-10.05, -1.49, 12.79], [-8.01, -0.0, 14.18], [-9.97, -2.78, 14.18], [-8.08, -2.89, 14.18], [-10.05, -1.49, 15.58], [-2.04, 1.34, 15.62], [-8.01, -2.84, 17.01], [-1.96, 0.05, 17.01], [-8.07, -0.06, 17.01], [-2.04, 1.34, 18.41], [-10.05, -1.49, 18.44], [-8.01, -0.0, 19.84], [-9.97, -2.78, 19.84], [-8.08, -2.89, 19.84], [-10.03, -1.46, 21.3], [-2.04, 1.37, 21.31], [-8.02, -2.86, 22.62], [-2.01, -0.01, 22.59], [-8.03, -0.06, 22.73], [-2.06, 1.3, 24.16], [-10.05, -1.43, 24.23], [-7.95, -0.05, 25.59], [-9.95, -2.94, 25.31], [-8.12, -2.94, 25.39], [-10.39, -3.54, 27.05], [-6.04, -1.43, 7.36], [-4.02, -0.02, 8.39], [-6.01, -2.63, 8.61], [-12.05, 2.67, 8.53], [-6.05, -1.51, 10.03], [-14.05, 1.24, 9.87], [-12.0, 2.82, 11.39], [-13.95, 0.08, 11.33], [-4.08, -0.05, 11.34], [-14.04, 1.34, 12.75], [-6.05, -1.49, 12.79], [-4.0, -0.0, 14.18], [-5.97, -2.78, 14.18], [-12.07, 2.77, 14.18], [-6.05, -1.49, 15.58], [-14.04, 1.34, 15.62], [-12.0, 2.83, 17.01], [-13.97, 0.05, 17.01], [-4.07, -0.06, 17.01], [-14.04, 1.34, 18.41], [-6.05, -1.49, 18.44], [-4.0, -0.0, 19.84], [-5.97, -2.78, 19.84], [-12.07, 2.77, 19.84], [-6.03, -1.45, 21.29], [-14.03, 1.38, 21.33], [-12.0, 2.8, 22.62], [-14.02, -0.01, 22.62], [-4.04, -0.05, 22.71], [-14.05, 1.27, 24.23], [-6.03, -1.45, 24.16], [-3.98, -0.05, 25.6], [-5.94, -2.86, 25.3], [-12.06, 2.74, 25.4], [-6.2, -2.23, 27.04], [-4.95, 2.14, 40.7], [-4.51, -0.06, 39.97], [-3.62, 1.2, 38.06], [-3.18, -1.0, 37.12], [-4.95, 2.14, 35.24], [-4.51, -0.06, 34.3], [-3.63, 1.21, 32.43], [-3.18, -1.0, 31.53], [-2.27, 0.24, 29.71], [-4.51, -0.06, 28.67], [-7.61, 4.03, 40.7], [-7.17, 1.83, 39.97], [-6.28, 3.09, 38.06], [-5.84, 0.88, 37.12], [-7.62, 4.03, 35.24], [-7.18, 1.83, 34.3], [-6.29, 3.09, 32.42], [-5.85, 0.9, 31.49], [-4.97, 2.14, 29.59], [-7.16, 1.8, 28.46], [-2.28, 0.25, 40.7], [-9.83, 3.71, 39.97], [-0.96, -0.69, 38.06], [-8.51, 2.77, 37.12], [-2.29, 0.26, 35.24], [-9.84, 3.72, 34.3], [-0.95, -0.7, 32.42], [-8.51, 2.76, 31.46], [-7.65, 4.03, 29.63], [-9.84, 3.76, 28.56], [-9.39, 1.51, 40.7], [-8.96, -0.69, 39.97], [-8.07, 0.57, 38.06], [-7.63, -1.63, 37.12], [-9.4, 1.51, 35.24], [-8.96, -0.69, 34.3], [-8.08, 0.58, 32.41], [-7.64, -1.63, 31.5], [-6.76, -0.34, 29.64], [-9.01, -0.73, 28.53], [-4.07, -2.26, 40.7], [-11.62, 1.2, 39.97], [-10.73, 2.46, 38.06], [-10.29, 0.25, 37.12], [-4.08, -2.26, 35.24], [-11.62, 1.2, 34.3], [-10.72, 2.45, 32.42], [-10.31, 0.24, 31.43], [-9.4, 1.5, 29.56], [-11.6, 1.24, 28.48], [-6.73, -0.38, 40.7], [-6.29, -2.58, 39.97], [-5.4, -1.32, 38.06], [-4.97, -3.52, 37.12], [-6.74, -0.37, 35.24], [-6.3, -2.58, 34.3], [-5.41, -1.32, 32.42], [-4.96, -3.53, 31.49], [-4.05, -2.26, 29.67], [-6.26, -2.54, 28.62], [-11.18, -1.01, 40.7], [-10.74, -3.21, 39.97], [-9.85, -1.95, 38.06], [-9.41, -4.15, 37.12], [-11.19, -1.0, 35.24], [-10.75, -3.21, 34.3], [-9.87, -1.94, 32.42], [-9.4, -4.14, 31.52], [-8.49, -2.9, 29.66], [-10.7, -3.26, 28.61], [-13.84, 0.88, 40.7], [-13.4, -1.32, 39.97], [-12.51, -0.06, 38.06], [-12.08, -2.26, 37.12], [-13.85, 0.88, 35.24], [-13.41, -1.32, 34.3], [-12.51, -0.06, 32.41], [-12.08, -2.25, 31.43], [-11.24, -1.0, 29.53], [-13.53, -1.34, 28.48], [-8.52, -2.89, 40.7], [-8.08, -5.1, 39.97], [-7.19, -3.84, 38.06], [-14.74, -0.38, 37.12], [-8.52, -2.89, 35.24], [-8.09, -5.09, 34.3], [-7.18, -3.84, 32.42], [-14.73, -0.37, 31.47], [-13.83, 0.88, 29.61], [-8.07, -5.07, 28.56]], "largest_force_eV_per_A": 0.073}, "notes_on_the_results": {"warnings": ["BaTiO₃'s bare levels, and so the dipole, are those of its partly filled plane, and may be far from a real surface's. So may the line-up, where the crystals hardly bond.", "The Fermi level has reached r²SCAN's own conduction band, whose carriers hold it back, so the barriers are less sure. The edges are read just behind the relaxed atoms.", "The joined cell has rearranged, moving an atom of O in BaTiO₃ by 2.1 Å, and another search could end elsewhere."]}, "run_times": ["structure search with the learned potential PET-MAD and D3 (230 atoms): 688 s on 16 vCPUs (AMD EPYC).", "r²SCAN+rVV10 potentials and edges of a bulk crystal in our DFT code (5 atoms): 8 s on 16 vCPUs (Intel Xeon).", "HSE06 band edges of a bulk crystal in our DFT code (5 atoms): 6 s on 16 vCPUs (AMD EPYC).", "r²SCAN+rVV10 relaxation of a slab in our DFT code, 3 runs (90 to 230 atoms): 128 to 2,143 s each on 16 vCPUs (AMD EPYC, Intel Xeon).", "r²SCAN+rVV10 single point of a slab in our DFT code (230 atoms): 383 s on 60 vCPUs (AMD EPYC).", "r²SCAN+rVV10 single point of a slab in our DFT code, 2 runs (90 to 140 atoms): 141 to 218 s each on 16 vCPUs (AMD EPYC, Intel Xeon)."]}